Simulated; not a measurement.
{"formula": "Sc7Co2S2", "space_group": "Imm2", "property": "Bader charges", "method": {"name": "r²SCAN, with Bader's analysis of the density", "program": "our DFT code", "known_error": "In our tests on over 100 crystals, our DFT code's and VASP's mean charges of an element differed by 0.01 e in the median, and by about 0.3 e at most, in perchlorates, where our DFT code's match a calculation with all the electrons."}, "notes": ["Sites are numbered by element in the order of the structure's list, and are given only where an element's atoms differ by 0.05 e or more.", "A Bader charge is not an oxidation state: in a salt it's usually smaller, and in an alloy it also counts how the atoms share the space.", "Our own script averages the atoms' charges, and gives any maximum of the density on a bond between two like atoms of a non-metal or metalloid to those atoms.", "Electrons between the atoms, as in an electride, count as an atom's unless the density has a maximum there."], "values": {"mean_charges_e": {"Sc": 1.29, "Co": -2.84, "S": -1.67}, "charges_of_unlike_sites_e": {"Sc1": 0.96, "Sc2": 1.43, "Sc3": 1.22, "Sc4": 1.39, "S1": -1.63, "S2": -1.71}, "mean_basin_volumes_Å3": {"Sc": 13.1, "Co": 30.0, "S": 25.3}}, "structure": {"cell": {"a": 3.524, "b": 13.634, "c": 8.438}, "sites": [["Sc", "2a", 0, 0, 0], ["Sc", "4d", 0, 0.1218, 0.4065], ["Sc", "4d", 0, 0.3153, 0.6209], ["Sc", "4d", 0, 0.3641, 0.2525], ["Co", "4d", 0, 0.237, 0.9264], ["S", "2a", 0, 0, 0.6544], ["S", "2b", 0, 0.5, 0.7491]], "relaxed_in": "r²SCAN", "starting_structure": "a guess, made by putting other elements into another crystal's structure, and relaxing or resizing it with learned potentials"}, "ground_state": {"method": "r²SCAN", "program": "our DFT code", "energy_above_hull_meV_per_atom": 15, "magnetic_order": "none"}, "run_times": {"this_property": ["Our DFT code, r²SCAN single point with Bader charges (11 atoms, 432 k-points): 76 s on 4 vCPUs (AMD EPYC)."]}}